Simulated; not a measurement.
{"property": "local vibrational modes of a defect", "host": "4H-SiC", "formula": "SiC", "defect": "Al on a site of Si paired with an interstitial O", "symbol": "Al_Si–O_i", "charge": "+1", "space_group_of_the_host": "P6_3mc", "series": ["Local modes of an interstitial O paired with another defect, in 4H-SiC", "Local modes of Al_Si–O_i in 4H-SiC, by charge", "Local modes of Al_Si–O_i(+1) across hosts"], "method": "Every value is calculated by DFT, and not measured, in the plane-wave PAW program VASP 6.6.1, and is in the meta-GGA r²SCAN unless it's under another method's name. The cell has 96 sites, on the lattice of r²SCAN in our DFT code, with one mean-value k-point, a cutoff of 500 eV and the PAW files Al, C_GW_new, O_GW_new and Si. Its charge has a uniform background, and its forces no correction for that. Each run began with a rough one in PBEsol, from neutral atoms, whose mismatch in charge can set off a BRMIX warning there. The form and spin that it starts from were the lowest at this charge in HSE06, in a search of many sites, shapes and spins in our DFT code, on an earlier build, in which this charge is stable for some Fermi levels. That leaves out states whose carrier spreads into the host's bands. Such a search misses a lower form in about 4% of cases. r²SCAN relaxed that start, and moved each light atom (O#2 and Al#1) by ±0.02 Å along three axes. The other force constants began as the perfect supercell's in r²SCAN, with guessed springs for new bonds. Those that a local mode needs were then calculated, by further moves along it, until at least 95% of it lay along calculated moves. That analysis is by our own code. To compare methods, the screened hybrid HSE06 and the GGAs PBEsol and RPBE were each set to relax the defect in that cell, and to move it there along the highest of those modes, up to three (only the highest of a degenerate set), allowing for a small change in their shape. All keep that one lattice. Each method's own would change its values. There is no dispersion term, spin–orbit coupling, temperature or zero-point expansion of the lattice.", "lab_check": "For modes of heavier atoms, r²SCAN passed a check against 45 measured lines in semiconductors, with none in an oxide. It found no mode for one. Its harmonic values of the rest were 2.0% off on average and 9% at worst, and its changes between defects in one host were 8% off, with the right sign in 269 of the 270 that were over 3%. HSE06 was about 2% off, and PBEsol and RPBE 3 to 4% too low. Over both H and heavier atoms, 45 isotope shifts were 4.6% off. Most of the measured lines were read in abstracts, reviews and tables, and no mode in a gap of the host's bands was among them.", "known_error": "In 95 defects in oxides, nitrides and other crystals with wide gaps, a cell of about twice this size changed local modes by 0.5% on average and 2.6% at most, but for one that relaxed otherwise. A 2×2×2 k-mesh changed those of about 120 defects by 0.2% on average and 3% at most. Harder PAW files at 950 eV changed 115 defects' modes by 0.5% on average and 7% at most. Moving every atom changed three defects' by at most 0.2%. A mode near a band's edge can count as local in one cell and not in another, and one can be missed if it's weakly localised, above all in a gap, or if it lies mostly on a displaced neighbour. Under 1,000 cm⁻¹ HSE06's values, which come from its forces, are now and then rough. ", "definitions": "A local mode here lies outside the perfect crystal's phonon bands (over 1% above their top, or in a gap and 2.5% clear of them), and has at least 30% of its kinetic energy on the light atoms and their neighbours. The defect's other atoms may have modes of their own, which are given apart, and only where they were calculated and lie over 2% above the bands. The point group is that of the atoms within about 3 Å of the defect, to 0.05 Å. Modes that it makes degenerate are given as one, at their mean, since the cell's shape and its k-points can split them, and can lower the point group too. Wavenumbers are harmonic unless they're called anharmonic, and are for each element's commonest isotope. Whether a mode shows in infrared absorption or Raman scattering isn't calculated. A light atom's force constants and own wavenumbers are with every other atom held, along its three principal axes, and aren't lines of a spectrum. Its quartiles are those of the wavenumbers among which its kinetic energy along that axis is shared once all atoms move. Inside the host's bands these are rough, since they rest mostly on the perfect crystal's force constants, and are no sharp lines. A small v is a vacancy.", "notes": ["In the search this charge was not stable in r²SCAN, so it may not occur in equilibrium.", "HSE06 has no value for a mode that may mix strongly with others in that method, or that it found unstable."], "structure_in_r²SCAN": {"shape": "One Al lies on a 4-fold site of Si, with 1 O at 1.90 Å and 4 C at 1.91 to 2.48 Å. One O lies 0.76 Å from a 4-fold site of C, with 1 C at 1.33 Å, 1 Si at 1.73 Å and 1 Al at 1.90 Å. Those two atoms are 1.90 Å apart. Of the host's other atoms, these have drawn apart: Si–C from 1.90 to 2.64 Å.", "point_group": "Cs", "atoms_Å": {"Al#1": "0.000 0.000 0.000", "O#2": "-0.010 -1.510 -1.155", "C#3": "-0.002 -2.471 -0.237", "Si#4": "-0.004 -1.946 -2.825", "C#5": "1.642 0.708 -0.670", "C#6": "-1.647 0.707 -0.668", "C#7": "-0.003 -0.330 1.942", "Si#8": "-0.002 1.495 2.517", "Si#9": "1.697 -3.060 0.154", "Si#10": "-1.700 -3.066 0.152"}, "largest_force_left_eV/Å": 0.009}, "electrons_in_r²SCAN": {"net_spin_μB": 0, "least_gap_within_one_spin_at_the_k_point_eV": 0.65, "energies_of_other_net_spins_above_it_unrelaxed_eV": {"2 μB": 0.54}}, "top_of_the_host's_phonon_bands_in_r²SCAN": "956 cm⁻¹, from the force constants of a perfect cell of 160 sites. Those lack the long-range field of the longest longitudinal optical waves, which may lie higher, or in a gap. Without that field a gap among the optical bands can also close, and a mode in it then isn't listed.", "local_modes": [{"r²SCAN_wavenumber_cm⁻¹": 1261, "degeneracy": 1, "lies": "32% above the host's phonon bands", "motion": "It mainly stretches C#3–O#2.", "shares_of_its_kinetic_energy": {"C#3": 0.56, "O#2": 0.4}, "moves_for_a_longest_of_1": {"Al#1": "0.00 0.05 0.03", "O#2": "0.00 0.49 -0.55", "C#3": "0.00 -0.73 0.69", "C#5": "-0.03 -0.05 -0.02", "C#6": "0.03 -0.05 -0.02"}, "changes_of_bonds_with_those_moves": {"O#2–C#3": 1.73, "O#2–Si#4": -0.37}, "direction_of_O#2's_move": "42° from the c axis", "isotopes_in_r²SCAN": [{"change": "¹⁸O in place of ¹⁶O at O#2", "wavenumber_cm⁻¹": 1232, "shift_cm⁻¹": -28.2}, {"change": "¹³C in place of ¹²C at C#3", "wavenumber_cm⁻¹": 1233, "shift_cm⁻¹": -27.5}], "by_method_cm⁻¹": {"r²SCAN": 1261, "HSE06": 1346, "PBEsol": 1246, "RPBE": 1233}, "methods'_range_as_%_of_their_mean": 8.9}, {"r²SCAN_wavenumber_cm⁻¹": 986, "degeneracy": 1, "lies": "3% above the host's phonon bands, but so near them that the longest longitudinal optical waves, which the cell lacks, may reach it", "motion": "It's mostly a motion of other atoms, with under a tenth of its kinetic energy on O#2 and Al#1.", "shares_of_its_kinetic_energy": {"C#3": 0.69, "Si#10": 0.1, "Si#9": 0.1}, "moves_for_a_longest_of_1": {"O#2": "0.05 0.00 0.00", "C#3": "-1.00 -0.01 0.00", "C#5": "-0.03 0.06 0.01", "C#6": "-0.04 -0.06 -0.02", "Si#9": "0.25 -0.01 0.02", "Si#10": "0.25 0.01 -0.01"}, "isotopes_in_r²SCAN": [{"change": "¹³C in place of ¹²C at C#3", "no_value": "It then mixes with other modes, or no longer counts as local."}], "by_method_cm⁻¹": {"r²SCAN": 986, "HSE06": 983, "PBEsol": 969, "RPBE": 975}, "methods'_range_as_%_of_their_mean": 1.7}, {"r²SCAN_wavenumber_cm⁻¹": 686, "degeneracy": 1, "lies": "in the gap between the host's phonon bands, from 627 to 740 cm⁻¹", "motion": "It mainly stretches Si#4–O#2.", "shares_of_its_kinetic_energy": {"C#7": 0.32, "O#2": 0.24, "Si#4": 0.12, "Si#8": 0.05, "Al#1": 0.03, "C#3": 0.03}, "moves_for_a_longest_of_1": {"Al#1": "0.00 -0.13 0.17", "O#2": "0.00 0.24 0.71", "C#3": "0.00 -0.29 0.13", "Si#4": "0.00 -0.06 -0.40", "C#5": "0.09 0.15 -0.02", "C#6": "-0.10 0.15 -0.02", "C#7": "0.01 -0.64 -0.77", "Si#8": "0.00 0.24 0.11", "Si#9": "-0.09 0.11 -0.05", "Si#10": "0.09 0.11 -0.05"}, "changes_of_bonds_with_those_moves": {"O#2–Si#4": 1.15, "Al#1–O#2": -0.62, "Al#1–C#5": 0.25, "Al#1–C#6": 0.25, "Al#1–C#7": -0.84}, "direction_of_O#2's_move": "19° from the c axis", "isotopes_in_r²SCAN": [{"change": "¹⁸O in place of ¹⁶O at O#2", "wavenumber_cm⁻¹": 680, "shift_cm⁻¹": -6.1}, {"change": "¹³C in place of ¹²C at C#7", "wavenumber_cm⁻¹": 681, "shift_cm⁻¹": -5.1}], "by_method_cm⁻¹": {"r²SCAN": 686, "PBEsol": 674, "RPBE": 676}, "methods'_range_as_%_of_their_mean": 1.8}, {"r²SCAN_wavenumber_cm⁻¹": 668, "degeneracy": 1, "lies": "in the gap between the host's phonon bands, from 627 to 740 cm⁻¹", "motion": "O#2 moves to and fro between Si#4 and Al#1, lengthening one distance as it shortens the other: an asymmetric stretch.", "shares_of_its_kinetic_energy": {"C#7": 0.37, "O#2": 0.19, "Si#4": 0.11, "Si#8": 0.07, "C#3": 0.03}, "moves_for_a_longest_of_1": {"Al#1": "0.00 -0.04 -0.15", "O#2": "0.00 0.20 0.58", "C#3": "0.00 -0.18 0.22", "Si#4": "0.00 -0.03 -0.35", "C#5": "0.10 0.10 -0.03", "C#6": "-0.10 0.10 -0.04", "C#7": "-0.02 0.72 0.69", "Si#8": "0.00 -0.22 -0.18", "Si#9": "-0.06 0.09 0.02", "Si#10": "0.05 0.09 0.03"}, "changes_of_bonds_with_those_moves": {"O#2–Si#4": 0.96, "Al#1–O#2": -0.63, "Al#1–C#6": 0.11, "Al#1–C#7": 0.7}, "isotopes_in_r²SCAN": [{"change": "¹⁸O in place of ¹⁶O at O#2", "wavenumber_cm⁻¹": 657, "shift_cm⁻¹": -10.4}, {"change": "¹³C in place of ¹²C at C#7", "wavenumber_cm⁻¹": 655, "shift_cm⁻¹": -13.2}]}], "light_atoms_in_r²SCAN": [{"atom": "O#2", "neighbours_Å": {"C#3": 1.329, "Si#4": 1.726, "Al#1": 1.902}, "principal_axes": [{"axis": "0.00 -0.59 0.81", "force_constant_eV/Å²": 47.0, "own_wavenumber_cm⁻¹": 894, "quartiles_cm⁻¹": [420, 690, 1260]}, {"axis": "0.01 0.81 0.59", "force_constant_eV/Å²": 19.1, "own_wavenumber_cm⁻¹": 570, "quartiles_cm⁻¹": [410, 590, 690]}, {"axis": "1.00 -0.01 -0.01", "force_constant_eV/Å²": 5.15, "own_wavenumber_cm⁻¹": 296, "quartiles_cm⁻¹": [210, 210, 340]}]}, {"atom": "Al#1", "neighbours_Å": {"O#2": 1.902, "C#5": 1.91, "C#6": 1.913, "C#7": 1.97}, "principal_axes": [{"axis": "-1.00 -0.04 0.04", "force_constant_eV/Å²": 24.2, "own_wavenumber_cm⁻¹": 494, "quartiles_cm⁻¹": [300, 380, 550]}, {"axis": "-0.05 0.49 -0.87", "force_constant_eV/Å²": 20.2, "own_wavenumber_cm⁻¹": 452, "quartiles_cm⁻¹": [290, 380, 520]}, {"axis": "-0.01 0.87 0.50", "force_constant_eV/Å²": 13.5, "own_wavenumber_cm⁻¹": 370, "quartiles_cm⁻¹": [250, 330, 410]}]}], "bonds_by_method_Å": {"O#2–C#3": {"r²SCAN": 1.329, "HSE06": 1.308, "PBEsol": 1.334, "RPBE": 1.339}, "Al#1–O#2": {"r²SCAN": 1.902, "HSE06": 1.936, "PBEsol": 1.905, "RPBE": 1.914}}, "host_crystal": {"primitive_cell_Å": ["3.0779 0.0000 0.0000", "-1.5390 2.6655 0.0000", "0.0000 0.0000 10.0772"], "supercell_matrices": {"96 sites": [[4, 2, 0], [-2, 2, 0], [1, 2, 1]]}}, "run_times": ["r²SCAN relaxation, force constants and local modes, in VASP, in the small cell (97 atoms): 4,835 s on 16 vCPUs (AMD EPYC).", "HSE06 relaxation and displacements, in VASP, in the small cell (97 atoms): 1,549 s on 32 vCPUs (AMD EPYC).", "PBEsol relaxation and displacements, in VASP, in the small cell (97 atoms): 322 s on 16 vCPUs (AMD EPYC).", "RPBE relaxation and displacements, in VASP, in the small cell (97 atoms): 280 s on 16 vCPUs (Intel Xeon).", "r²SCAN single point at another spin, in VASP, in the small cell (97 atoms): 135 s on 16 vCPUs (AMD EPYC)."]}